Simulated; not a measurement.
{"series": "Solutes and the host's own atoms diffusing along the metastable form of the coincidence interface of Mo(110) with two sheets of graphene", "what_changes": "the moving element", "about": "These values are gathered from the members' own records, and the series may have further members that aren't given here. A pair of members is compared in the methods that have both. The methods disagree on it if two put it in opposite orders, each by more than any stated margin, and it's otherwise too close to tell if one is within that margin. Signs are counted likewise. A percentage is null where the mean size is within the margin. Agreement between methods doesn't show that they're right.", "quantities": [{"quantity": "activation energy in the easiest direction, in eV", "methods_and_checks": ["r²SCAN+rVV10 forms and saddles in the DFT code, from a learned potential's search, with the other methods as single points on those structures, scaled to their own lattices. They're at 0 K, with one defect in a small periodic cell. Each activation energy counts from the lowest state in its own cell, so an interface that binds the mover can have a higher one than the crystal and still carry more. H, B, C, N and O were made to travel only as interstitials. Guests weren't tried inside the liner or cap. This sort missed its lab check, of activation energies along wires' interfaces. Differences between liners or caps were off by 0.39 eV, or 128% of their measured size. Real liners and caps are often amorphous, and ours are crystals."], "members": [{"member": "O", "note": "For O on a site, at the interface: in RPBE+D4, the program warns that its dispersion energy in the cell without the defect may not compare with other structures'. For O on a site, at the interface: in RPBE+D4, the program warns that its dispersion energy at its lowest form may not compare with other structures'. For O as an interstitial, at the interface: its lowest form also has Mo of the clean cell over 0.7 Å from any site, as when the guest pushes an atom aside or takes its place, or the other material flexes. For O as an interstitial, at the interface: in RPBE+D4, the program warns that its dispersion energy in the cell without the defect may not compare with other structures'. For O as an interstitial, at the interface: in RPBE+D4, the program warns that its dispersion energy at its lowest form may not compare with other structures'. For O as an interstitial, at the interface: in RPBE+D4, the program warns that its dispersion energy at its highest point along [-111] may not compare with other structures'. ", "r²SCAN+rVV10": 1.83, "rev-vdW-DF2": 1.77, "RPBE+D4": 1.58}, {"member": "Mo's own atoms", "note": "For the Mo vacancy, at the interface: in RPBE+D4, the program warns that its dispersion energy in the cell without the defect may not compare with other structures'. For the Mo vacancy, at the interface: in RPBE+D4, the program warns that its dispersion energy at its lowest form may not compare with other structures'. For the Mo vacancy, at the interface: in RPBE+D4, the program warns that its dispersion energy at its highest point along [-111] may not compare with other structures'. For the Mo interstitial, at the interface: in RPBE+D4, the program warns that its dispersion energy in the cell without the defect may not compare with other structures'. For the Mo interstitial, at the interface: in RPBE+D4, the program warns that its dispersion energy at its lowest form may not compare with other structures'. ", "r²SCAN+rVV10": 2.32, "rev-vdW-DF2": 2.16, "RPBE+D4": 2.52}], "agreement": {"margin": 0.05, "all methods": {"on_each_member's_sign": {"agree": 2, "disagree": 0}, "on_each_pair's_order": {"agree": 1, "disagree": 0}}, "rev-vdW-DF2 against r²SCAN+rVV10": {"on_each_member's_sign": {"agree": 2, "disagree": 0}, "on_each_pair's_order": {"agree": 1, "disagree": 0}, "mean_difference": -0.11, "mean_absolute_difference_as_percent_of_the_mean_size": 5.3, "mean_absolute_difference_in_changes_between_members_as_percent_of_their_mean_size": 20.4}, "RPBE+D4 against r²SCAN+rVV10": {"on_each_member's_sign": {"agree": 2, "disagree": 0}, "on_each_pair's_order": {"agree": 1, "disagree": 0}, "mean_difference": -0.025, "mean_absolute_difference_as_percent_of_the_mean_size": 10.8, "mean_absolute_difference_in_changes_between_members_as_percent_of_their_mean_size": 91.8}}}, {"quantity": "activation energy in the easiest direction less the perfect crystal's, in eV", "methods_and_checks": ["r²SCAN+rVV10 forms and saddles in the DFT code, from a learned potential's search, with the other methods as single points on those structures, scaled to their own lattices. They're at 0 K, with one defect in a small periodic cell. Each activation energy counts from the lowest state in its own cell, so an interface that binds the mover can have a higher one than the crystal and still carry more. H, B, C, N and O were made to travel only as interstitials. Guests weren't tried inside the liner or cap. This sort missed its lab check, of activation energies along wires' interfaces. Differences between liners or caps were off by 0.39 eV, or 128% of their measured size. Real liners and caps are often amorphous, and ours are crystals."], "members": [{"member": "O", "note": "For O on a site, at the interface: in RPBE+D4, the program warns that its dispersion energy in the cell without the defect may not compare with other structures'. For O on a site, at the interface: in RPBE+D4, the program warns that its dispersion energy at its lowest form may not compare with other structures'. For O as an interstitial, at the interface: its lowest form also has Mo of the clean cell over 0.7 Å from any site, as when the guest pushes an atom aside or takes its place, or the other material flexes. For O as an interstitial, at the interface: in RPBE+D4, the program warns that its dispersion energy in the cell without the defect may not compare with other structures'. For O as an interstitial, at the interface: in RPBE+D4, the program warns that its dispersion energy at its lowest form may not compare with other structures'. For O as an interstitial, at the interface: in RPBE+D4, the program warns that its dispersion energy at its highest point along [-111] may not compare with other structures'. For O as an interstitial, in the perfect crystal: its path is nearly flat, and in r²SCAN+rVV10, rev-vdW-DF2 and RPBE+D4 the point that the search took for its top lies under its lowest form, so the energies count from that point, and the barrier is the size of their difference. ", "r²SCAN+rVV10": 1.82, "rev-vdW-DF2": 1.69, "RPBE+D4": 1.52}, {"member": "Mo's own atoms", "note": "For the Mo vacancy, at the interface: in RPBE+D4, the program warns that its dispersion energy in the cell without the defect may not compare with other structures'. For the Mo vacancy, at the interface: in RPBE+D4, the program warns that its dispersion energy at its lowest form may not compare with other structures'. For the Mo vacancy, at the interface: in RPBE+D4, the program warns that its dispersion energy at its highest point along [-111] may not compare with other structures'. For the Mo interstitial, at the interface: in RPBE+D4, the program warns that its dispersion energy in the cell without the defect may not compare with other structures'. For the Mo interstitial, at the interface: in RPBE+D4, the program warns that its dispersion energy at its lowest form may not compare with other structures'. For the Mo vacancy, in the perfect crystal: in RPBE+D4, the program warns that its dispersion energy at its highest point in any direction may not compare with other structures'. ", "r²SCAN+rVV10": -2.25, "rev-vdW-DF2": -1.89, "RPBE+D4": -2.03}], "agreement": {"margin": 0.05, "all methods": {"on_each_member's_sign": {"agree": 2, "disagree": 0}, "on_each_pair's_order": {"agree": 1, "disagree": 0}}, "rev-vdW-DF2 against r²SCAN+rVV10": {"on_each_member's_sign": {"agree": 2, "disagree": 0}, "on_each_pair's_order": {"agree": 1, "disagree": 0}, "mean_difference": 0.115, "mean_absolute_difference_as_percent_of_the_mean_size": 12.0, "mean_absolute_difference_in_changes_between_members_as_percent_of_their_mean_size": 12.0}, "RPBE+D4 against r²SCAN+rVV10": {"on_each_member's_sign": {"agree": 2, "disagree": 0}, "on_each_pair's_order": {"agree": 1, "disagree": 0}, "mean_difference": -0.04, "mean_absolute_difference_as_percent_of_the_mean_size": 12.8, "mean_absolute_difference_in_changes_between_members_as_percent_of_their_mean_size": 12.8}}}]}